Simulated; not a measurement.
{"series": "Competing phases: perovskite SrTiO₃ with n times 1 Ca for Sr, with its cations in a quasi-random order, stress-free", "what_changes": "the share", "about": "These values are gathered from the members' own records, and the series may have further members that aren't given here. A pair of members is compared in the methods that have both. The methods disagree on it if two put it in opposite orders, each by more than any stated margin, and it's otherwise too close to tell if one is within that margin. Signs are counted likewise. A percentage is null where the mean size is within the margin. Agreement between methods doesn't show that they're right.", "quantities": [{"quantity": "its energy over the compounds into which it could split, in meV per formula unit", "methods_and_checks": ["DFT in VASP at 0 K, in small ordered cells, from structures that the learned potential PET-MAD proposed. Each functional has its own relaxations, but for HSE06, which is on the r²SCAN+rVV10 structures. For such cells it has no check against measurements. A doped cell is one arrangement in one shape of cell, either of which can decide the sign of a change."], "members": [{"member": "n = 1 in 8 formula units, Sr₇CaTi₈O₂₄", "r²SCAN+rVV10": 33.5, "PBEsol": 28.8, "LDA": 32.2, "HSE06": 32.3}, {"member": "n = 2 in 8 formula units, Sr₆Ca₂Ti₈O₂₄", "note": "As the cell repeats, its added Ca atoms form endless rows of sites under 4 Å apart. ", "r²SCAN+rVV10": 54.9, "PBEsol": 46.9, "LDA": 55.1, "HSE06": 49.8}, {"member": "n = 3 in 8 formula units, Sr₅Ca₃Ti₈O₂₄", "note": "As the cell repeats, its added Ca atoms form endless sheets of sites under 4 Å apart. ", "r²SCAN+rVV10": 69.5, "PBEsol": 60.6, "LDA": 68.9, "HSE06": 59.7}, {"member": "n = 4 in 8 formula units, Sr₄Ca₄Ti₈O₂₄", "note": "As the cell repeats, its added Ca atoms form an endless network of sites under 4 Å apart. "}, {"member": "n = 5 in 8 formula units, Sr₃Ca₅Ti₈O₂₄", "note": "As the cell repeats, its remaining Sr atoms form endless sheets of sites under 4 Å apart. ", "r²SCAN+rVV10": 68.2, "PBEsol": 59.6, "LDA": 67.0, "HSE06": 59.0}, {"member": "n = 6 in 8 formula units, Sr₂Ca₆Ti₈O₂₄", "note": "As the cell repeats, its remaining Sr atoms form endless rows of sites under 4 Å apart. "}, {"member": "n = 7 in 8 formula units, SrCa₇Ti₈O₂₄", "r²SCAN+rVV10": 34.1, "PBEsol": 30.0, "LDA": 33.1, "HSE06": 28.2}]}]}